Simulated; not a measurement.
{"material": "Ia-3 Sc₂O₃(100) on P4₂/mmc PtS(101)", "family": "junctions of semiconductors and insulators", "design": {"substrate": "PtS", "film": "Sc2O3", "fit": 1}, "method": "One abrupt interface between two stoichiometric slabs in vacuum, at 0 K, with the film strained to the substrate. Indices are on the axes of each space group's standard setting. Each crystal was relaxed beforehand in r²SCAN+rVV10 in VASP. The learned potential PET-MAD ranked its faces and endings, and with D3 chose the arrangement, and but for magnetic metals and some other magnets set the film's thinning and inner displacements and each slab's far face, which DFT holds as they are. r²SCAN+rVV10 in our DFT code (PAW, 480 eV, dipole correction) relaxed up to 6 Å on each side of the interface, and the same atoms of each slab alone, for up to three pairs of endings. The values are those of the pair with the highest work of separation less the cost of its two cuts, which is the potential's less what the bare slabs gain in DFT. Band edges are those of the unstrained bulk crystals in HSE06, plus any spin–orbit shift from r²SCAN in VASP, lined up by the atoms' potentials in each slab's middle, and followed to the interface along any field there.", "check_against_measurements": {"summary": "The valence offsets were compared with published measurements on 103 pairs, whatever face was measured, and the conduction offsets on 40, many of them derived from measured gaps. They were 0.91 and 0.93 eV off (root mean square). Half of the valence offsets were within 0.38 eV, but 19 missed by over 1 eV, and the worst by 3.9 eV. Sorted afterwards, those with a face that is said to be made neutral by a partly filled plane, or with a warning of a field, did no better than predicting no change, and those with a gap of over 6 eV were about 1.2 eV off. The work and the dipole are unchecked. About a fifth of the library was added after this comparison: most of its magnets, ordered alloys and semimetals, every crystal of over 24 atoms, and those with Pr, Nd or a noble gas.", "properties": {"valence offset": {"bar": "missed, with a mean error in a change of 0.92 eV, against a bar of 0.35 and 1.76 for predicting no change", "least_change_taken_as_resolved": "0.95 eV"}, "conduction offset": {"bar": "missed, with a mean error in a change of 0.70 eV, against a bar of 0.35 and 1.42 for predicting no change", "least_change_taken_as_resolved": "0.95 eV"}}}, "warnings": ["Only those faces of Sc₂O₃ that have small cells were tried, so it may have one of lower energy.", "Nothing tests how far the two crystals would react in time, or whether this interface could be grown. Other faces, endings or oxygen contents can give very different values."], "caution": "Some of these results are doubtful; see the notes after them.", "substrate": {"formula": "PtS", "space_group": "P4_2/mmc", "lattice_lengths_A": [3.476, 3.476, 6.121], "face": "(101)", "cells_in_the_ending": 1, "outer_planes_before_relaxing": "S, Pt₂ at 0.8 Å, S at 1.5 Å", "on_the_relaxed_bare_face": "each element's outermost atom lies at a depth of 0.0 Å for S and 0.8 Å for Pt", "hse06_gap_eV": 1.57, "r2scan_rvv10_gap_without_spin_orbit_coupling_eV": 0.8, "spin_orbit_coupling_included": true, "bare_ionisation_energy_eV": 6.04, "bare_electron_affinity_eV": 4.47}, "film": {"formula": "Sc2O3", "space_group": "Ia-3", "lattice_lengths_A": [9.841, 9.841, 9.841], "face": "(100)", "cells_in_the_ending": 1, "outer_planes_before_relaxing": "O₂, Sc₂ at 1.2 Å, Sc₂ at 1.5 Å, O₆ at 2.3 Å (the cut goes through a plane of O₈, and leaves it partly filled, with O₂)", "on_the_relaxed_bare_face": "each element's outermost atom lies at a depth of 0.0 Å for O and 1.1 Å for Sc", "note": "The lattice lengths are the unstrained crystal's, and the bare levels the strained film's.", "hse06_gap_eV": 5.69, "r2scan_rvv10_gap_without_spin_orbit_coupling_eV": 4.42, "spin_orbit_coupling_included": false, "bare_ionisation_energy_eV": 7.94, "bare_electron_affinity_eV": 2.25}, "fit": "1 cell of Sc₂O₃(100) on 4 of PtS(101), with [010] along [1-2-1], in 97.9 Å² and 288 atoms; the film is strained by +1.2% and −0.1% in the plane and −0.4% along its normal", "values": {"valence_offset_eV": -2.45, "conduction_offset_eV": 1.67, "work_of_separation_J_per_m2": 1.07, "shortest_distance_across_A": 1.95, "interface_dipole_eV": -0.54, "alignment": "straddling (type I), with the lower conduction edge in PtS and the higher valence edge in PtS"}, "standard_errors": {}, "definitions": {"valence_offset_eV": "The film's valence edge less the substrate's.", "conduction_offset_eV": "The film's conduction edge less the substrate's.", "work_of_separation_J_per_m2": "The energy to part the interface into two relaxed slabs, with the film still strained.", "shortest_distance_across_A": "The shortest distance between an atom of the substrate and one of the film.", "interface_dipole_eV": "How far joining raises the film's levels against the substrate's, from where a common vacuum level puts them."}, "search": ["the learned potential PET-MAD, with D3's dispersion, relaxed 30 placings of 2 pairs of endings, and has a work of separation of 1.28 J/m² for this one", "PtS ends, before relaxing and in one cell of its face, in S, Pt₂ at 0.8 Å, S at 1.5 Å", "Sc₂O₃ ends, before relaxing and in one cell of its face, in O₂, Sc₂ at 1.2 Å, Sc₂ at 1.5 Å, O₆ at 2.3 Å (the cut goes through a plane of O₈, and leaves it partly filled, with O₂)"], "other_endings": ["in the same DFT with Sc₂O₃ ending in O, Sc₂ at 1.2 Å, Sc₂ at 1.5 Å, O₇ at 2.3 Å (the cut goes through a plane of O₈, and leaves it partly filled, with O), which ranks 0.20 J/m² behind: valence offset −1.51 eV, conduction offset +2.61 eV, dipole −1.25 eV and work of separation 0.98 J/m², with a bare ionisation energy of 6.29 eV for Sc₂O₃ and O–Pt nearest across (its joined cell's furthest atom, of O, moved 1.12 Å)"], "bonding": "shortest distance across 1.95 Å (O–Pt, the film's atom first); contacts within 1.17 times their covalent radii and 0.7 Å of both atoms' shortest: O–Pt 2.0 per nm² at 1.95–1.96 Å, Sc–Pt 6.1 per nm² at 2.92–3.50 Å", "structure": {"cell_A": [[6.953, 7.04, 0.0], [-6.953, 7.04, 0.0], [0.0, 0.0, 57.6]], "symbols": "S Pt Pt S S Pt Pt S S Pt Pt S S Pt Pt S S Pt Pt S S Pt Pt S S Pt Pt S S Pt Pt S S Pt Pt S S Pt Pt S S Pt Pt S S Pt Pt S S Pt Pt S S Pt Pt S S Pt Pt S S Pt Pt S S Pt Pt S S Pt Pt S S Pt Pt S S Pt Pt S S Pt Pt S S Pt Pt S S Pt Pt S S Pt Pt S S Pt Pt S S Pt Pt S S Pt Pt S S Pt Pt S S Pt Pt S S Pt Pt S S Pt Pt S S Pt Pt S O O Sc Sc Sc Sc O O O O O O O O O O Sc Sc Sc Sc Sc Sc Sc Sc O O O O O O O O O O O O Sc Sc Sc Sc Sc Sc Sc Sc O O O O O O O O O O O O Sc Sc Sc Sc Sc Sc Sc Sc O O O O O O O O O O O O Sc Sc Sc Sc Sc Sc Sc Sc O O O O O O O O O O O O Sc Sc Sc Sc Sc Sc Sc Sc O O O O O O O O O O O O Sc Sc Sc Sc Sc Sc Sc Sc O O O O O O O O O O O O Sc Sc Sc Sc Sc Sc Sc Sc O O O O O O O O O O Sc Sc Sc Sc O O", "substrate_atoms": 128, "positions_from_the_learned_potential_A": [[-3.48, 10.49, 6.55], [-1.74, 9.18, 7.34], [3.48, 5.55, 7.36], [-3.48, 7.8, 8.01], [3.48, 5.12, 9.56], [-1.74, 10.82, 10.28], [-3.48, 7.31, 10.28], [-3.47, 9.49, 11.04], [3.48, 6.83, 12.54], [5.21, 5.5, 13.3], [-3.48, 9.01, 13.3], [3.48, 4.16, 14.06], [-3.48, 8.54, 15.57], [-1.74, 7.21, 16.32], [3.48, 3.69, 16.32], [3.48, 5.88, 17.08], [-3.48, 10.26, 18.59], [-1.74, 8.93, 19.35], [3.48, 5.41, 19.35], [-3.48, 7.6, 20.1], [3.48, 4.94, 21.61], [-1.74, 10.65, 22.37], [-3.48, 7.13, 22.37], [-3.48, 9.31, 23.12], [3.49, 6.69, 24.63], [5.23, 5.32, 25.34], [-3.48, 8.78, 25.33], [3.48, 3.98, 25.98], [-3.51, 8.18, 27.53], [-1.76, 6.89, 28.35], [3.33, 3.42, 28.13], [3.44, 5.54, 29.09], [-0.0, 3.45, 6.55], [1.74, 2.14, 7.34], [0.0, 5.55, 7.36], [0.0, 0.76, 8.01], [0.0, 5.12, 9.56], [1.74, 3.78, 10.28], [0.0, 0.27, 10.28], [0.0, 2.45, 11.04], [-0.0, 6.83, 12.54], [1.74, 5.5, 13.3], [-0.0, 1.98, 13.3], [0.0, 4.16, 14.06], [-0.0, 1.5, 15.57], [-5.21, 7.21, 16.32], [-0.0, 3.69, 16.32], [0.0, 5.88, 17.08], [0.0, 3.22, 18.59], [1.74, 1.89, 19.35], [0.0, 5.41, 19.35], [0.0, 0.56, 20.1], [-0.0, 4.94, 21.61], [1.74, 3.61, 22.37], [0.0, 0.09, 22.37], [-0.0, 2.28, 23.12], [-0.04, 6.65, 24.63], [1.74, 5.33, 25.29], [0.03, 1.75, 25.34], [0.03, 3.97, 26.04], [0.03, 1.15, 27.56], [-5.22, 6.82, 28.34], [0.04, 3.43, 28.21], [-0.01, 5.58, 29.16], [-0.0, 10.49, 6.55], [1.74, 9.18, 7.34], [0.0, 12.59, 7.36], [0.0, 7.8, 8.01], [0.0, 12.16, 9.56], [1.74, 10.82, 10.28], [0.0, 7.31, 10.28], [0.0, 9.49, 11.04], [-0.0, 13.87, 12.54], [-5.21, 5.5, 13.3], [0.0, 9.01, 13.3], [-0.0, 11.2, 14.06], [-0.0, 8.54, 15.57], [1.74, 7.21, 16.32], [-0.0, 10.73, 16.32], [-0.0, 12.92, 17.08], [-0.0, 10.26, 18.59], [1.74, 8.93, 19.35], [-0.0, 12.45, 19.35], [-0.0, 7.6, 20.1], [-0.0, 11.98, 21.61], [1.74, 10.65, 22.37], [0.0, 7.13, 22.37], [-0.0, 9.31, 23.12], [0.05, 13.64, 24.62], [-5.2, 5.29, 25.47], [-0.03, 8.84, 25.42], [-0.03, 11.02, 26.16], [-0.04, 8.31, 27.71], [1.72, 6.92, 28.36], [-0.03, 10.45, 28.56], [-0.01, 12.6, 29.3], [3.48, 10.49, 6.55], [-1.74, 2.14, 7.34], [-3.47, 5.55, 7.36], [3.48, 7.8, 8.01], [-3.47, 5.12, 9.56], [-1.74, 3.78, 10.28], [3.48, 7.31, 10.28], [3.48, 9.49, 11.04], [-3.48, 6.83, 12.54], [-1.74, 5.5, 13.3], [3.48, 9.01, 13.3], [-3.48, 4.16, 14.06], [3.48, 8.54, 15.57], [5.21, 7.21, 16.32], [-3.48, 3.69, 16.32], [-3.48, 5.88, 17.08], [3.48, 10.26, 18.59], [-1.74, 1.89, 19.35], [-3.48, 5.41, 19.35], [3.48, 7.6, 20.1], [-3.48, 4.94, 21.61], [-1.74, 3.61, 22.37], [3.48, 7.13, 22.37], [3.48, 9.31, 23.12], [-3.49, 6.59, 24.63], [-1.75, 5.3, 25.43], [3.48, 8.86, 25.45], [-3.46, 3.97, 26.34], [3.48, 8.29, 27.7], [5.22, 6.85, 28.31], [3.55, 10.48, 28.62], [-3.47, 5.64, 29.36], [-0.18, 5.51, 51.05], [-3.45, 5.41, 51.05], [-4.88, 5.14, 49.88], [1.26, 5.77, 49.88], [5.14, 5.45, 49.48], [-1.81, 5.46, 49.94], [3.12, 5.07, 49.22], [-1.85, 3.49, 48.91], [-1.77, 7.42, 48.91], [0.22, 12.89, 49.22], [1.6, 7.47, 48.9], [1.73, 10.48, 48.91], [-3.63, 5.52, 48.37], [4.96, 7.04, 48.4], [0.01, 5.4, 48.37], [-1.63, 10.91, 48.4], [-0.11, 7.34, 47.73], [-3.51, 3.57, 47.74], [6.81, 7.09, 47.54], [3.47, 3.82, 47.54], [0.26, 10.9, 47.62], [-0.47, 3.67, 47.53], [3.07, 7.05, 47.62], [-3.15, 7.25, 47.53], [3.49, 8.79, 46.67], [-5.16, 7.17, 46.72], [-0.16, 9.17, 46.67], [1.54, 3.74, 46.72], [-0.37, 12.58, 46.34], [3.7, 5.38, 46.34], [-1.65, 6.89, 46.26], [-1.97, 4.02, 46.26], [-3.3, 9.11, 46.43], [1.82, 10.95, 46.19], [1.51, 7.0, 46.19], [-0.33, 1.8, 46.43], [1.67, 1.94, 45.6], [1.67, 8.98, 45.52], [-2.07, 2.19, 45.19], [1.89, 5.23, 45.19], [-1.55, 8.73, 45.19], [-5.51, 5.69, 45.19], [-1.81, 5.46, 44.79], [5.14, 5.46, 44.81], [-3.79, 5.3, 44.13], [-1.97, 10.48, 44.14], [5.3, 7.47, 44.14], [0.17, 5.62, 44.13], [0.25, 8.88, 44.03], [3.09, 9.07, 44.03], [-5.38, 7.54, 44.03], [1.76, 3.37, 44.03], [3.33, 5.61, 43.66], [-1.97, 7.28, 43.67], [0.0, 12.34, 43.67], [-1.65, 3.63, 43.68], [-0.07, 0.18, 42.74], [3.4, 3.7, 42.74], [-0.07, 7.22, 42.74], [-3.55, 3.7, 42.74], [0.17, 3.95, 42.74], [-0.32, 10.48, 42.75], [-3.79, 6.97, 42.74], [3.65, 7.47, 42.75], [-3.48, 8.82, 41.82], [1.82, 7.15, 41.81], [-0.15, 2.09, 41.82], [1.51, 10.8, 41.81], [-0.39, 5.55, 41.46], [-3.23, 5.36, 41.46], [5.23, 6.89, 41.46], [-1.9, 11.06, 41.46], [3.65, 9.14, 41.36], [1.82, 3.95, 41.34], [-5.44, 6.97, 41.34], [-0.31, 8.81, 41.35], [1.67, 8.98, 40.64], [1.67, 1.94, 40.65], [-2.06, 9.23, 40.29], [-5.04, 5.2, 40.29], [-1.56, 1.68, 40.29], [1.42, 5.71, 40.29], [5.14, 5.46, 39.95], [-1.81, 5.46, 39.94], [3.16, 5.3, 39.23], [-1.97, 3.45, 39.24], [-1.66, 7.47, 39.24], [0.17, 12.66, 39.23], [0.25, 1.84, 39.13], [-3.87, 9.07, 39.13], [1.58, 7.54, 39.13], [1.76, 10.41, 39.13], [-3.62, 5.61, 38.77], [4.99, 7.28, 38.78], [0.0, 5.3, 38.77], [-1.65, 10.67, 38.78], [-0.07, 7.22, 37.84], [-3.55, 3.7, 37.84], [-0.07, 0.18, 37.84], [3.41, 3.7, 37.84], [0.17, 10.99, 37.84], [-0.32, 3.44, 37.85], [3.16, 6.97, 37.84], [-3.3, 7.47, 37.85], [3.48, 8.82, 36.92], [-5.13, 7.15, 36.91], [-0.15, 9.13, 36.92], [1.51, 3.77, 36.91], [-0.39, 12.59, 36.56], [3.72, 5.36, 36.56], [-1.72, 6.89, 36.56], [-1.9, 4.02, 36.56], [-3.3, 9.14, 36.46], [1.82, 10.99, 36.44], [1.51, 6.97, 36.44], [-0.31, 1.78, 36.46], [1.66, 1.93, 35.79], [1.67, 8.99, 35.77], [-2.04, 2.19, 35.37], [1.9, 5.19, 35.43], [-1.59, 8.72, 35.39], [-5.55, 5.71, 35.38], [-1.82, 5.48, 34.96], [5.15, 5.44, 35.09], [-3.83, 5.3, 34.1], [-1.95, 10.51, 34.42], [5.24, 7.41, 34.44], [0.18, 5.63, 34.17], [0.25, 8.89, 34.26], [3.11, 9.1, 34.17], [-5.42, 7.53, 34.32], [1.78, 3.36, 34.36], [3.27, 5.61, 33.95], [-1.93, 7.26, 33.87], [0.01, 12.32, 33.92], [-1.72, 3.69, 33.84], [6.83, 7.12, 32.87], [3.39, 3.78, 32.92], [0.06, 7.39, 32.98], [3.31, 10.68, 32.91], [0.27, 3.79, 33.1], [-0.36, 10.55, 32.98], [-3.93, 7.17, 33.01], [3.59, 7.33, 33.04], [-3.44, 8.92, 32.22], [1.86, 7.58, 32.02], [-0.21, 2.01, 32.32], [1.49, 10.59, 32.11], [5.06, 7.13, 31.74], [-1.86, 11.1, 31.76], [3.65, 9.77, 30.77], [1.72, 3.98, 31.81], [-5.41, 7.09, 31.69], [-0.44, 8.73, 31.53], [1.5, 9.14, 30.78], [1.63, 2.05, 31.04], [-1.98, 9.6, 30.55], [-1.59, 1.66, 30.59], [-0.01, 2.62, 30.0], [-3.82, 9.54, 29.86]], "relaxed_positions_A": [[-3.48, 10.49, 6.55], [-1.74, 9.18, 7.34], [3.48, 5.55, 7.36], [-3.48, 7.8, 8.01], [3.48, 5.12, 9.56], [-1.74, 10.82, 10.28], [-3.48, 7.31, 10.28], [-3.47, 9.49, 11.04], [3.48, 6.83, 12.54], [5.21, 5.5, 13.3], [-3.48, 9.01, 13.3], [3.48, 4.16, 14.06], [-3.48, 8.54, 15.57], [-1.74, 7.21, 16.32], [3.48, 3.69, 16.32], [3.48, 5.88, 17.08], [-3.48, 10.26, 18.59], [-1.74, 8.93, 19.35], [3.48, 5.41, 19.35], [-3.48, 7.6, 20.1], [3.48, 4.94, 21.61], [-1.74, 10.65, 22.37], [-3.48, 7.13, 22.37], [-3.48, 9.31, 23.12], [3.49, 6.69, 24.64], [5.22, 5.34, 25.39], [-3.48, 8.83, 25.34], [3.48, 4.01, 26.05], [-3.52, 8.27, 27.56], [-1.78, 6.95, 28.38], [3.33, 3.49, 28.21], [3.42, 5.62, 29.19], [-0.0, 3.45, 6.55], [1.74, 2.14, 7.34], [0.0, 5.55, 7.36], [0.0, 0.76, 8.01], [0.0, 5.12, 9.56], [1.74, 3.78, 10.28], [0.0, 0.27, 10.28], [0.0, 2.45, 11.04], [0.0, 6.83, 12.54], [1.74, 5.5, 13.3], [0.0, 1.98, 13.3], [0.0, 4.16, 14.06], [0.0, 1.5, 15.57], [-5.21, 7.21, 16.32], [0.0, 3.69, 16.32], [0.0, 5.88, 17.08], [0.0, 3.22, 18.59], [1.74, 1.89, 19.35], [0.0, 5.41, 19.35], [0.0, 0.56, 20.1], [0.0, 4.94, 21.61], [1.74, 3.61, 22.37], [0.0, 0.09, 22.37], [0.0, 2.28, 23.12], [-0.04, 6.65, 24.63], [1.73, 5.33, 25.33], [0.0, 1.8, 25.35], [0.01, 4.01, 26.11], [-0.0, 1.25, 27.57], [-5.24, 6.9, 28.3], [0.01, 3.48, 28.28], [-0.06, 5.62, 29.25], [-0.0, 10.49, 6.55], [1.74, 9.18, 7.34], [0.0, 12.59, 7.36], [0.0, 7.8, 8.01], [0.0, 12.16, 9.56], [1.74, 10.82, 10.28], [0.0, 7.31, 10.28], [0.0, 9.49, 11.04], [0.0, 13.87, 12.54], [-5.21, 5.5, 13.3], [0.0, 9.01, 13.3], [0.0, 11.2, 14.06], [0.0, 8.54, 15.57], [1.74, 7.21, 16.32], [0.0, 10.73, 16.32], [0.0, 12.92, 17.08], [0.0, 10.26, 18.59], [1.74, 8.93, 19.35], [0.0, 12.45, 19.35], [0.0, 7.6, 20.1], [0.0, 11.98, 21.61], [1.74, 10.65, 22.37], [0.0, 7.13, 22.37], [0.0, 9.31, 23.12], [0.04, 13.69, 24.64], [-5.21, 5.33, 25.53], [-0.03, 8.84, 25.42], [-0.02, 11.01, 26.14], [-0.06, 8.34, 27.71], [1.68, 6.97, 28.42], [-0.08, 10.59, 28.4], [-0.03, 12.68, 29.13], [3.48, 10.49, 6.55], [-1.74, 2.14, 7.34], [-3.47, 5.55, 7.36], [3.48, 7.8, 8.01], [-3.47, 5.12, 9.56], [-1.74, 3.78, 10.28], [3.48, 7.31, 10.28], [3.48, 9.49, 11.04], [-3.48, 6.83, 12.54], [-1.74, 5.5, 13.3], [3.48, 9.01, 13.3], [-3.48, 4.16, 14.06], [3.48, 8.54, 15.57], [5.21, 7.21, 16.32], [-3.48, 3.69, 16.32], [-3.48, 5.88, 17.08], [3.48, 10.26, 18.59], [-1.74, 1.89, 19.35], [-3.48, 5.41, 19.35], [3.48, 7.6, 20.1], [-3.48, 4.94, 21.61], [-1.74, 3.61, 22.37], [3.48, 7.13, 22.37], [3.48, 9.31, 23.12], [-3.5, 6.63, 24.65], [-1.75, 5.32, 25.46], [3.46, 8.87, 25.46], [-3.48, 3.98, 26.35], [3.43, 8.33, 27.72], [5.17, 6.93, 28.33], [3.52, 10.51, 28.61], [-3.5, 5.67, 29.32], [-0.19, 5.43, 51.12], [-3.46, 5.33, 51.11], [-4.89, 5.07, 49.95], [1.25, 5.7, 49.95], [5.13, 5.38, 49.55], [-1.82, 5.38, 50.01], [3.1, 4.99, 49.29], [-1.87, 3.42, 48.98], [-1.78, 7.34, 48.98], [0.21, 12.81, 49.28], [1.59, 7.4, 48.97], [1.72, 10.4, 48.98], [-3.64, 5.44, 48.43], [4.95, 6.96, 48.47], [0.0, 5.32, 48.44], [-1.64, 10.83, 48.47], [-0.12, 7.27, 47.8], [-3.52, 3.49, 47.81], [6.8, 7.02, 47.61], [3.46, 3.74, 47.61], [0.25, 10.83, 47.69], [-0.48, 3.59, 47.6], [3.06, 6.97, 47.69], [-3.16, 7.17, 47.6], [3.48, 8.71, 46.74], [-5.17, 7.09, 46.79], [-0.17, 9.09, 46.74], [1.53, 3.67, 46.79], [-0.38, 12.5, 46.41], [3.69, 5.3, 46.41], [-1.66, 6.81, 46.33], [-1.98, 3.95, 46.33], [-3.31, 9.03, 46.49], [1.81, 10.87, 46.26], [1.5, 6.93, 46.26], [-0.34, 1.73, 46.49], [1.66, 1.86, 45.67], [1.66, 8.9, 45.58], [-2.08, 2.11, 45.25], [1.88, 5.15, 45.26], [-1.56, 8.65, 45.25], [-5.52, 5.61, 45.26], [-1.82, 5.38, 44.86], [5.13, 5.38, 44.88], [-3.8, 5.22, 44.2], [-1.98, 10.41, 44.21], [5.29, 7.39, 44.21], [0.16, 5.54, 44.2], [0.24, 8.81, 44.1], [3.08, 8.99, 44.1], [-5.39, 7.46, 44.09], [1.75, 3.3, 44.1], [3.32, 5.53, 43.73], [-1.98, 7.21, 43.74], [-0.01, 12.27, 43.73], [-1.66, 3.55, 43.74], [-0.08, 0.1, 42.81], [3.39, 3.62, 42.81], [-0.08, 7.14, 42.81], [-3.56, 3.62, 42.81], [0.16, 3.87, 42.81], [-0.33, 10.41, 42.82], [-3.8, 6.89, 42.81], [3.64, 7.39, 42.82], [-3.49, 8.75, 41.89], [1.81, 7.07, 41.88], [-0.16, 2.01, 41.89], [1.5, 10.73, 41.88], [-0.4, 5.47, 41.53], [-3.24, 5.29, 41.53], [5.22, 6.82, 41.53], [-1.91, 10.98, 41.53], [3.64, 9.06, 41.42], [1.81, 3.87, 41.41], [-5.45, 6.89, 41.41], [-0.32, 8.74, 41.42], [1.66, 8.9, 40.71], [1.66, 1.86, 40.72], [-2.07, 9.15, 40.36], [-5.05, 5.13, 40.36], [-1.57, 1.61, 40.36], [1.41, 5.63, 40.36], [5.13, 5.38, 40.01], [-1.82, 5.38, 40.01], [3.15, 5.22, 39.3], [-1.98, 3.37, 39.31], [-1.67, 7.39, 39.31], [0.16, 12.58, 39.3], [0.24, 1.77, 39.2], [-3.88, 8.99, 39.2], [1.57, 7.46, 39.2], [1.75, 10.34, 39.2], [-3.63, 5.53, 38.83], [4.98, 7.21, 38.84], [-0.01, 5.23, 38.83], [-1.66, 10.59, 38.84], [-0.08, 7.14, 37.91], [-3.56, 3.62, 37.91], [-0.08, 0.1, 37.91], [3.4, 3.62, 37.91], [0.16, 10.91, 37.91], [-0.33, 3.37, 37.92], [3.15, 6.89, 37.91], [-3.31, 7.39, 37.92], [3.47, 8.75, 36.99], [-5.14, 7.07, 36.98], [-0.16, 9.05, 36.99], [1.5, 3.69, 36.98], [-0.4, 12.51, 36.63], [3.71, 5.29, 36.63], [-1.73, 6.82, 36.63], [-1.91, 3.94, 36.63], [-3.31, 9.06, 36.52], [1.81, 10.91, 36.51], [1.5, 6.89, 36.51], [-0.32, 1.7, 36.52], [1.66, 1.85, 35.86], [1.66, 8.91, 35.83], [-2.06, 2.11, 35.45], [1.89, 5.11, 35.5], [-1.6, 8.65, 35.45], [-5.57, 5.63, 35.45], [-1.84, 5.4, 35.03], [5.14, 5.35, 35.15], [-3.85, 5.22, 34.16], [-1.96, 10.42, 34.47], [5.25, 7.33, 34.52], [0.17, 5.55, 34.26], [0.23, 8.8, 34.31], [3.1, 9.02, 34.25], [-5.44, 7.46, 34.38], [1.79, 3.28, 34.43], [3.29, 5.52, 34.01], [-1.95, 7.18, 33.91], [-0.0, 12.23, 33.97], [-1.75, 3.61, 33.92], [6.82, 7.07, 32.96], [3.38, 3.7, 32.97], [0.02, 7.29, 33.04], [3.29, 10.58, 32.98], [0.26, 3.71, 33.18], [-0.35, 10.45, 33.01], [-3.98, 7.06, 33.07], [3.62, 7.25, 33.13], [-3.46, 8.8, 32.25], [1.87, 7.46, 32.15], [-0.22, 1.95, 32.38], [1.49, 10.46, 32.16], [5.07, 7.07, 31.82], [-1.87, 10.92, 31.78], [3.64, 9.68, 30.87], [1.7, 3.92, 31.91], [-5.45, 7.03, 31.75], [-0.39, 8.61, 31.53], [1.59, 8.92, 30.87], [1.58, 2.0, 31.07], [-2.15, 9.3, 30.73], [-1.6, 1.62, 30.68], [-0.05, 2.63, 30.05], [-3.89, 9.64, 29.92]], "largest_force_eV_per_A": 0.064}, "notes_on_the_results": {"warnings": ["Sc₂O₃'s bare levels, and so the dipole, are those of its partly filled plane, and may be far from a real surface's. So may the line-up, where the crystals hardly bond."]}, "run_times": ["structure search with the learned potential PET-MAD and D3 (288 atoms): 1,018 s on 16 vCPUs (AMD EPYC).", "r²SCAN+rVV10 potentials and edges of a bulk crystal in our DFT code, 2 runs (4 to 40 atoms): 8 to 10 s each on 16 vCPUs (Intel Xeon).", "HSE06 band edges of a bulk crystal in our DFT code (4 atoms): 8 s on 16 vCPUs (Intel Xeon).", "HSE06 band edges of a bulk crystal in our DFT code (40 atoms): 41 s on 60 vCPUs (AMD EPYC).", "r²SCAN+rVV10 relaxation of a slab in our DFT code, 7 runs (128 to 288 atoms): 105 to 4,528 s each on 16 vCPUs (AMD EPYC, Intel Xeon).", "r²SCAN+rVV10 single point of a slab in our DFT code, 5 runs (128 to 288 atoms): 32 to 1,053 s each on 16 vCPUs (AMD EPYC, Intel Xeon)."]}